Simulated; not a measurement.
{"property": "local vibrational modes of a defect", "host": "4H-SiC", "formula": "SiC", "defect": "Mg on a site of Si paired with P on a site of C", "symbol": "Mg_Si–P_C", "charge": "+1", "space_group_of_the_host": "P6_3mc", "series": ["Local modes of Mg on a site of Si paired with another defect, in 4H-SiC", "Local modes of Mg_Si–P_C in 4H-SiC, by charge", "Local modes of Mg_Si–P_C(+1) across hosts"], "method": "Every value is calculated by DFT, and not measured, in the plane-wave PAW program VASP 6.6.1, and is in the meta-GGA r²SCAN unless it's under another method's name. The cell has 160 sites, on the lattice of r²SCAN in our DFT code, with one mean-value k-point, a cutoff of 500 eV and the PAW files C_GW_new, Mg, P_GW and Si. Its charge has a uniform background, and its forces no correction for that. Each run began with a rough one in PBEsol, from neutral atoms, whose mismatch in charge can set off a BRMIX warning there. The form and spin that it starts from were the lowest at this charge in HSE06, in a search of many sites, shapes and spins in our DFT code, on an earlier build, in which this charge is stable for some Fermi levels. That leaves out states whose carrier spreads into the host's bands. Such a search misses a lower form in about 4% of cases. r²SCAN relaxed that start, and moved the light atom (Mg#1) by ±0.02 Å along three axes. The other force constants began as the perfect supercell's in r²SCAN, with guessed springs for new bonds. Those that a local mode needs were then calculated, by further moves along it, until at least 95% of it lay along calculated moves. That analysis is by our own code. To compare methods, r²SCAN, the screened hybrid HSE06 and the GGAs PBEsol and RPBE were each set to relax the defect in a cell of 96 sites with one k-point, and to move it there along the highest of those modes, up to three (only the highest of a degenerate set), allowing for a small change in their shape. All keep that one lattice. Each method's own would change its values. There is no dispersion term, spin–orbit coupling, temperature or zero-point expansion of the lattice.", "lab_check": "For modes of heavier atoms, r²SCAN passed a check against 45 measured lines in semiconductors, with none in an oxide. It found no mode for one. Its harmonic values of the rest were 2.0% off on average and 9% at worst, and its changes between defects in one host were 8% off, with the right sign in 269 of the 270 that were over 3%. HSE06 was about 2% off, and PBEsol and RPBE 3 to 4% too low. Over both H and heavier atoms, 45 isotope shifts were 4.6% off. Most of the measured lines were read in abstracts, reviews and tables, and no mode in a gap of the host's bands was among them.", "known_error": "Most defects' modes in such crystals differ by under 3% between this cell and a smaller one. But among those for which the smaller was given up, as here, they differed by up to 15%, and no cell larger than this one was tried. Harder PAW files at 950 eV changed 115 defects' modes by 0.5% on average and 7% at most. Moving every atom changed three defects' by at most 0.2%. A mode near a band's edge can count as local in one cell and not in another, and one can be missed if it's weakly localised, above all in a gap, or if it lies mostly on a displaced neighbour. Under 1,000 cm⁻¹ HSE06's values, which come from its forces, are now and then rough. ", "definitions": "A local mode here lies outside the perfect crystal's phonon bands (over 1% above their top, or in a gap and 2.5% clear of them), and has at least 30% of its kinetic energy on the light atoms and their neighbours. The defect's other atoms may have modes of their own, which are given apart, and only where they were calculated and lie over 2% above the bands. The point group is that of the atoms within about 3 Å of the defect, to 0.05 Å. Modes that it makes degenerate are given as one, at their mean, since the cell's shape and its k-points can split them, and can lower the point group too. Wavenumbers are harmonic unless they're called anharmonic, and are for each element's commonest isotope. Whether a mode shows in infrared absorption or Raman scattering isn't calculated. A light atom's force constants and own wavenumbers are with every other atom held, along its three principal axes, and aren't lines of a spectrum. Its quartiles are those of the wavenumbers among which its kinetic energy along that axis is shared once all atoms move. Inside the host's bands these are rough, since they rest mostly on the perfect crystal's force constants, and are no sharp lines. A small v is a vacancy.", "notes": ["In the search another spin lay within about 0.1 eV, so its spin is undecided.", "A smaller cell, of 96 sites, was tried first and given up. A light atom's bond came out 1.0% off the search's.", "PBEsol has no value for a mode that may mix strongly with others in that method, or that it found unstable."], "structure_in_r²SCAN": {"shape": "One Mg lies 0.60 Å from a 4-fold site of Si, with 4 C at 2.04 to 2.48 Å and 1 P at 2.35 Å. One P lies on a 4-fold site of C, with 3 Si at 2.13 to 2.16 Å and 1 Mg at 2.35 Å. Those two atoms are 2.35 Å apart.", "point_group": "within 0.15 Å of C3v", "atoms_Å": {"Mg#1": "0.000 0.000 0.000", "C#2": "0.006 -2.040 -0.127", "C#3": "-1.790 1.046 -0.123", "C#4": "1.813 1.055 -0.111", "P#5": "0.018 0.038 2.347", "C#6": "0.002 0.005 -2.477", "Si#7": "0.002 -1.866 -1.947", "Si#8": "-1.611 0.935 -1.966"}, "largest_force_left_eV/Å": 0.007}, "electrons_in_r²SCAN": {"net_spin_μB": 2, "moments_in_the_atoms'_spheres_μB": {"Mg#1": 0.05, "C#2": 0.11, "C#3": 0.25, "C#4": 0.32, "P#5": 0.05}, "least_gap_within_one_spin_at_the_k_point_eV": 0.32, "energies_of_other_net_spins_above_it_unrelaxed_with_96_sites_and_one_k_point_eV": {"0 μB, with every electron paired (opposed spins weren't tried, and may lie lower)": 0.42, "4 μB": 2.78}}, "top_of_the_host's_phonon_bands_in_r²SCAN": "956 cm⁻¹, from the force constants of a perfect cell of 160 sites. Those lack the long-range field of the longest longitudinal optical waves, which may lie higher, or in a gap. Without that field a gap among the optical bands can also close, and a mode in it then isn't listed.", "local_modes": [{"r²SCAN_wavenumber_cm⁻¹": 716, "degeneracy": 2, "split_in_this_cell_into_cm⁻¹": [723, 710], "lies": "in the gap between the host's phonon bands, from 627 to 740 cm⁻¹", "motion": "It's mostly a motion of other atoms, with under a tenth of its kinetic energy on Mg#1.", "shares_of_its_kinetic_energy": {"C#6": 0.66, "Si#7": 0.04, "Si#8": 0.03}, "by_method_with_96_sites_and_one_k_point_cm⁻¹": {"r²SCAN": 716, "HSE06": 734, "RPBE": 703}, "methods'_range_as_%_of_their_mean": 4.2}, {"r²SCAN_wavenumber_cm⁻¹": 713, "degeneracy": 1, "lies": "in the gap between the host's phonon bands, from 627 to 740 cm⁻¹", "motion": "It's mostly a motion of other atoms, with under a tenth of its kinetic energy on Mg#1.", "shares_of_its_kinetic_energy": {"C#6": 0.46, "C#2": 0.14, "Si#7": 0.06, "C#3": 0.04, "C#4": 0.03, "Si#8": 0.03}, "moves_for_a_longest_of_1": {"Mg#1": "0.01 0.06 -0.05", "C#2": "0.00 -0.46 -0.28", "C#3": "-0.15 0.09 -0.23", "C#4": "0.13 0.08 -0.19", "C#6": "0.29 0.03 -0.96", "Si#7": "-0.02 0.00 0.24", "Si#8": "-0.03 0.01 0.16"}, "changes_of_bonds_with_those_moves": {"Mg#1–C#2": 0.54, "Mg#1–C#3": 0.16, "Mg#1–C#4": 0.12, "Mg#1–C#6": 0.9}, "isotopes_in_r²SCAN": [{"change": "¹³C in place of ¹²C at C#6", "wavenumber_cm⁻¹": 701, "shift_cm⁻¹": -11.9}], "by_method_with_96_sites_and_one_k_point_cm⁻¹": {"r²SCAN": 720, "HSE06": 727, "PBEsol": 707, "RPBE": 712}, "methods'_range_as_%_of_their_mean": 2.8}, {"r²SCAN_wavenumber_cm⁻¹": 670, "degeneracy": 2, "split_in_this_cell_into_cm⁻¹": [687, 653], "lies": "in the gap between the host's phonon bands, from 627 to 740 cm⁻¹", "motion": "It's mostly a motion of other atoms, with under a tenth of its kinetic energy on Mg#1.", "shares_of_its_kinetic_energy": {"C#3": 0.27, "C#2": 0.22, "C#4": 0.09, "C#6": 0.09, "Mg#1": 0.08, "Si#8": 0.04, "Si#7": 0.02}, "isotopes_in_r²SCAN": [{"change": "²⁶Mg in place of ²⁴Mg at Mg#1", "no_value": "It then mixes with other modes, or no longer counts as local."}], "by_method_with_96_sites_and_one_k_point_cm⁻¹": {"r²SCAN": 696, "HSE06": 702, "PBEsol": 646, "RPBE": 650}, "methods'_range_as_%_of_their_mean": 8.3}], "light_atoms_in_r²SCAN": [{"atom": "Mg#1", "neighbours_Å": {"C#2": 2.044, "C#3": 2.077, "C#4": 2.1, "P#5": 2.347, "C#6": 2.477}, "principal_axes": [{"axis": "-0.16 -0.99 -0.02", "force_constant_eV/Å²": 13.7, "own_wavenumber_cm⁻¹": 393, "quartiles_cm⁻¹": [240, 320, 440]}, {"axis": "-0.97 0.16 -0.18", "force_constant_eV/Å²": 12.1, "own_wavenumber_cm⁻¹": 370, "quartiles_cm⁻¹": [220, 300, 420]}, {"axis": "-0.18 0.01 0.98", "force_constant_eV/Å²": 11.4, "own_wavenumber_cm⁻¹": 360, "quartiles_cm⁻¹": [190, 340, 460]}]}], "bonds_by_method_with_96_sites_and_one_k_point_Å": {"mean from Mg#1 to C#2, C#3 and C#4": {"r²SCAN": 2.073, "HSE06": 2.078, "PBEsol": 2.068, "RPBE": 2.068}}, "host_crystal": {"primitive_cell_Å": ["3.0779 0.0000 0.0000", "-1.5390 2.6655 0.0000", "0.0000 0.0000 10.0772"], "supercell_matrices": {"160 sites": [[0, 4, 0], [2, -1, -1], [-5, -2, 0]], "96 sites": [[4, 2, 0], [-2, 2, 0], [1, 2, 1]]}}, "run_times": ["r²SCAN relaxation, force constants and local modes, in VASP, in the small cell (96 atoms): 8,668 s on 16 vCPUs (Intel Xeon).", "r²SCAN relaxation, force constants and local modes, in VASP, in the main cell (160 atoms): 19,671 s on 16 vCPUs (AMD EPYC).", "r²SCAN relaxation and displacements, in VASP, in the small cell (96 atoms): 2,364 s on 16 vCPUs (Intel Xeon).", "HSE06 relaxation and displacements, in VASP, in the small cell (96 atoms): 3,289 s on 32 vCPUs (AMD EPYC).", "PBEsol relaxation and displacements, in VASP, in the small cell (96 atoms): 1,149 s on 16 vCPUs (Intel Xeon).", "RPBE relaxation and displacements, in VASP, in the small cell (96 atoms): 987 s on 16 vCPUs (AMD EPYC).", "r²SCAN single point at another spin, in VASP, in the small cell, 2 runs (96 atoms): 163 to 174 s each on 16 vCPUs (AMD EPYC, Intel Xeon)."]}